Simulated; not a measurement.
{"property": "segregation of a dopant, solute or vacancy to a planar fault", "host": "ZnO", "host_structure": "wurtzite", "fault": "I1 stacking fault on (0 0 0 1)", "guest": "Sb on a site of O, at a charge of −1", "series": ["Guests on sites of O at the I1 stacking fault on (0 0 0 1) in wurtzite ZnO"], "definition": "A segregation energy is that of the cell with the guest at a site, less that with it at the reference, 11.4 Å from the fault's middle. A negative one means that the fault binds the guest. The cell has a uniform background of opposite charge, and no free carriers. The record is for this charge alone, which needn't be the stable one. The fault is polar: in r²SCAN an electron's potential energy steps by −0.082 eV across it, as the height rises towards the cation face. So a negative guest lies 0.082 eV higher anywhere below the fault, until free carriers screen the step. Its energies are shifted to count from the crystal on the other side, with the repeated cell's own field taken out. Every method takes r²SCAN's step, so they agree more than they otherwise would.", "method": "r²SCAN, with plane waves and PAW, in a fixed periodic cell of 216 sites, in which the faults lie 23 Å apart and the guest 11.2 Å from its images. The learned potential PET-MAD, which knows no charge, relaxed 24 starts, with the guest or its neighbours pushed off each site. r²SCAN relaxed every atom, from each ideal site and from a form off it, shaken and without symmetry. The plane waves faded out smoothly about a cutoff of 540 eV, with Gaussian smearing of 0.01 eV, and energies are taken to zero width. The k-mesh was 2×2×1, shifted off Γ. The DFT code's search for lower electronic states ran on each final structure, and included magnetic ones. HSE06 and PBEsol repeated the main sites as single points on r²SCAN's structures, at 510 and 510 eV. The structures were scaled by 0.999 for PBEsol, which brings the pure host to that functional's own volume. There is no spin–orbit coupling, and no vibration or temperature. Neighbours are listed out to 2.40 Å, or to 1.22 times the nearest one's distance if that is more.", "known_errors": "No segregation energy has been checked against a measurement. Wider or longer cells moved ten guests' energies by 0.003 eV (3%) on average, and at most by 0.019. A search with about three times the starts, and harder shakes, changed one of 32 cases drawn at random by over 0.01 eV: an interstitial H, by 0.08. None of those guests had a lone pair.", "segregation_energy_on_the_site_nearest_the_fault's_middle_eV": {"r2SCAN": -0.057, "HSE06": -0.078, "PBEsol": -0.043}, "agreement": "The methods agree on the sign. They span 0.035, or 59% of their mean size.", "lowest_site_near_the_fault": {"height_ang": -1.62, "segregation_energy_eV": {"r2SCAN": -0.082, "HSE06": -0.086, "PBEsol": -0.063}}, "sites": [{"height_ang": 0.99, "segregation_energy_eV": {"r2SCAN": -0.057, "HSE06": -0.078, "PBEsol": -0.043}, "r2SCAN": {"without_the_guest": {"stacking": "cubic", "neighbours_ang": "3 Zn at 1.971, 1 Zn at 1.983", "bader_charge_e": -1.29}, "neighbours_ang": "3 Zn at 2.432, 1 Zn at 2.448", "move_off_the_site_ang": 0.07, "bader_charge_e": -0.65, "gap_on_a_mesh_that_misses_the_band_edges_eV": 0.58}}, {"height_ang": -1.62, "segregation_energy_eV": {"r2SCAN": -0.082, "HSE06": -0.086, "PBEsol": -0.063}, "r2SCAN": {"without_the_guest": {"stacking": "hexagonal", "neighbours_ang": "3 Zn at 1.971, 1 Zn at 1.978", "bader_charge_e": -1.29}, "neighbours_ang": "3 Zn at 2.431, 1 Zn at 2.452", "move_off_the_site_ang": 0.01, "bader_charge_e": -0.64, "gap_on_a_mesh_that_misses_the_band_edges_eV": 0.58}}, {"height_ang": 3.6, "segregation_energy_eV": {"r2SCAN": 0.013}, "r2SCAN": {"without_the_guest": {"stacking": "hexagonal", "neighbours_ang": "3 Zn at 1.971, 1 Zn at 1.978", "bader_charge_e": -1.29}, "neighbours_ang": "3 Zn at 2.433, 1 Zn at 2.439", "move_off_the_site_ang": 0.02, "bader_charge_e": -0.66, "gap_on_a_mesh_that_misses_the_band_edges_eV": 0.6}}, {"height_ang": -4.23, "segregation_energy_eV": {"r2SCAN": 0.09}, "r2SCAN": {"without_the_guest": {"stacking": "hexagonal", "neighbours_ang": "3 Zn at 1.971, 1 Zn at 1.978", "bader_charge_e": -1.29}, "neighbours_ang": "3 Zn at 2.433, 1 Zn at 2.448", "move_off_the_site_ang": 0.07, "bader_charge_e": -0.66, "gap_on_a_mesh_that_misses_the_band_edges_eV": 0.5}}, {"height_ang": -9.44, "segregation_energy_eV": {"r2SCAN": 0.083}, "r2SCAN": {"without_the_guest": {"stacking": "hexagonal", "neighbours_ang": "3 Zn at 1.971, 1 Zn at 1.978", "bader_charge_e": -1.29}, "neighbours_ang": "3 Zn at 2.433, 1 Zn at 2.448", "move_off_the_site_ang": 0.06, "bader_charge_e": -0.66, "gap_on_a_mesh_that_misses_the_band_edges_eV": 0.51}}, {"height_ang": 11.42, "role": "the reference", "stands_at_eV": 0.0, "r2SCAN": {"without_the_guest": {"stacking": "hexagonal", "neighbours_ang": "3 Zn at 1.971, 1 Zn at 1.978", "bader_charge_e": -1.29}, "neighbours_ang": "3 Zn at 2.433, 1 Zn at 2.448", "move_off_the_site_ang": 0.06, "bader_charge_e": -0.66, "gap_on_a_mesh_that_misses_the_band_edges_eV": 0.53}}], "clean_fault_r2SCAN": {"energy_mJ_per_m2": 34.0, "expansion_along_the_normal_ang": 0.012, "volume_for_each_site_ang3": 11.82}, "perfect_crystal_r2SCAN": {"space_group": "P6_3mc (186)", "unstrained_cell_to_which_the_indices_refer": {"a_ang": 3.236, "b_ang": 3.236, "c_ang": 5.212, "alpha": 90.0, "beta": 90.0, "gamma": 120.0}, "bulk_modulus_at_fixed_shape_and_sites_GPa": 150, "unstrained_gap_eV": 1.26}, "structures_r2SCAN": {"about": "The atoms are those nearest the guest, in Å from it, with z along the fault's normal.", "cell_ang": [[9.707, -5.604, 0.0], [0.0, 11.208, 0.0], [-1.618, 0.934, 23.465]], "at_a_height_of_0.99_ang": ["Sb 0.000 0.000 0.000", "Zn 1.971 1.138 0.853", "Zn -0.004 -2.277 0.855", "Zn -1.974 1.136 0.854", "Zn -0.001 0.000 -2.448", "Zn 0.000 0.000 3.143", "O 1.716 -0.991 -2.720", "O -1.718 -0.992 -2.722", "O -0.001 1.983 -2.722", "O 1.688 -2.967 0.087", "O -1.725 2.945 0.086", "O 1.724 2.948 0.086", "O 3.416 0.019 0.086", "O -1.693 -2.969 0.086", "O -3.418 0.019 0.085", "O -1.717 0.990 2.834", "O 1.715 0.991 2.835", "O -0.001 -1.982 2.836"], "at_the_reference": ["Sb 0.000 0.000 0.000", "Zn 1.967 1.136 0.870", "Zn -0.003 -2.272 0.872", "Zn -1.970 1.134 0.870", "Zn -0.001 0.000 -2.448", "Zn 0.000 0.000 3.153", "O -0.001 -1.976 -2.748", "O 1.710 0.988 -2.749", "O -1.712 0.988 -2.750", "O 1.672 -2.971 0.076", "O -1.736 2.934 0.075", "O 1.736 2.937 0.075", "O 3.412 0.036 0.076", "O -1.676 -2.973 0.075", "O -3.413 0.035 0.074", "O -1.715 0.989 2.842", "O 1.714 0.990 2.844", "O -0.001 -1.980 2.844"]}, "run_times": ["r²SCAN relaxation of the perfect crystal, in the DFT code (4 atoms): 13 s on 8 vCPUs (AMD EPYC).", "r²SCAN relaxation of a fault, with single points of it and of the perfect crystal, in the DFT code, 2 runs (18 to 38 atoms): 54 to 110 s each on 16 vCPUs (AMD EPYC).", "a search of a guest's sites and forms on the learned potential PET-MAD (216 atoms): 304 s on 16 vCPUs (AMD EPYC).", "r²SCAN runs of the wide cell without a guest, in the DFT code, 2 runs (216 atoms): 31 to 176 s each on 16 vCPUs (AMD EPYC).", "r²SCAN relaxation and single point of a guest at one site, in the DFT code, 12 runs (216 atoms): 396 to 1,706 s each on 16 vCPUs (AMD EPYC, AMD EPYC 9755, AMD EPYC 9R45, Intel Xeon).", "HSE06 single points on r²SCAN's structures, in the DFT code (216 atoms): 73 s on one H100.", "PBEsol search for the perfect crystal's volume, in the DFT code (4 atoms): 4 s on 8 vCPUs (AMD EPYC).", "PBEsol single points on r²SCAN's structures, in the DFT code, 3 runs (216 atoms): 360 to 924 s each on 16 vCPUs (AMD EPYC, Intel Xeon)."]}